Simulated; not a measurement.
{"material": "P2₁/m V₂O₅(001) on I4₁/amd TbPO₄(100)", "family": "junctions of semiconductors and insulators", "design": {"substrate": "TbPO4", "film": "V2O5", "fit": 1}, "method": "One abrupt interface between two stoichiometric slabs in vacuum, at 0 K, with the film strained to the substrate. Indices are on the axes of each space group's standard setting. Each crystal was relaxed beforehand in r²SCAN+rVV10 in VASP. The learned potential PET-MAD ranked its faces and endings, and with D3 chose the arrangement, and but for magnetic metals and some other magnets set the film's thinning and inner displacements and each slab's far face, which DFT holds as they are. r²SCAN+rVV10 in our DFT code (PAW, 480 eV, dipole correction) relaxed up to 6 Å on each side of the interface, and the same atoms of each slab alone, for up to three pairs of endings. The values are those of the pair with the highest work of separation less the cost of its two cuts, which is the potential's less what the bare slabs gain in DFT. Band edges are those of the unstrained bulk crystals in HSE06, plus any spin–orbit shift from r²SCAN in VASP, lined up by the atoms' potentials in each slab's middle, and followed to the interface along any field there.", "check_against_measurements": {"summary": "The valence offsets were compared with published measurements on 103 pairs, whatever face was measured, and the conduction offsets on 40, many of them derived from measured gaps. They were 0.91 and 0.93 eV off (root mean square). Half of the valence offsets were within 0.38 eV, but 19 missed by over 1 eV, and the worst by 3.9 eV. Sorted afterwards, those with a face that is said to be made neutral by a partly filled plane, or with a warning of a field, did no better than predicting no change, and those with a gap of over 6 eV were about 1.2 eV off. The work and the dipole are unchecked. About a fifth of the library was added after this comparison: most of its magnets, ordered alloys and semimetals, every crystal of over 24 atoms, and those with Pr, Nd or a noble gas.", "properties": {"valence offset": {"bar": "missed, with a mean error in a change of 0.92 eV, against a bar of 0.35 and 1.76 for predicting no change", "least_change_taken_as_resolved": "0.95 eV"}, "conduction offset": {"bar": "missed, with a mean error in a change of 0.70 eV, against a bar of 0.35 and 1.42 for predicting no change", "least_change_taken_as_resolved": "0.95 eV"}}}, "known_limit": "Where our DFT code holds a lanthanide's 4f shell in the core, it uses pslibrary's PAW files with an added f projector. That projector was set by agreement with VASP, so a repeat in VASP isn't wholly independent.", "warnings": ["The 4f electrons of Tb are held in the core, as for a trivalent atom, by pslibrary's PAW files with an added f projector that was set by agreement with VASP.", "Nothing tests how far the two crystals would react in time, or whether this interface could be grown. Other faces, endings or oxygen contents can give very different values."], "caution": "Some of these results are doubtful; see the notes after them.", "substrate": {"formula": "TbPO4", "space_group": "I4_1/amd", "lattice_lengths_A": [6.882, 6.882, 6.04], "face": "(100)", "cells_in_the_ending": 1, "outer_planes_before_relaxing": "O₂, Tb₂P₂O₄ at 1.2 Å, O₂ at 2.4 Å", "on_the_relaxed_bare_face": "each element's outermost atom lies at a depth of 0.0 Å for O, 1.1 Å for P and 1.2 Å for Tb", "hse06_gap_eV": 7.91, "r2scan_rvv10_gap_without_spin_orbit_coupling_eV": 6.7, "spin_orbit_coupling_included": true, "bare_ionisation_energy_eV": 8.78, "bare_electron_affinity_eV": 0.87}, "film": {"formula": "V2O5", "space_group": "P2_1/m", "lattice_lengths_A": [6.248, 3.549, 6.996], "face": "(001)", "cells_in_the_ending": 1, "outer_planes_before_relaxing": "O, VO at 1.5 Å, O₂ at 2.2 Å, V at 2.8 Å", "on_the_relaxed_bare_face": "each element's outermost atom lies at a depth of 0.0 Å for O and 1.5 Å for V", "note": "The lattice lengths are the unstrained crystal's, and the bare levels the strained film's.", "hse06_gap_eV": 2.83, "r2scan_rvv10_gap_without_spin_orbit_coupling_eV": 1.75, "spin_orbit_coupling_included": false, "bare_ionisation_energy_eV": 9.75, "bare_electron_affinity_eV": 6.92}, "fit": "2 cells of V₂O₅(001) on 1 of TbPO₄(100), with [100] along [001], in 41.6 Å² and 156 atoms; the film is strained by −3.0% and −3.3% in the plane and +5.1% along its normal", "values": {"valence_offset_eV": -1.46, "conduction_offset_eV": -6.54, "work_of_separation_J_per_m2": 0.54, "shortest_distance_across_A": 2.51, "interface_dipole_eV": -0.49, "alignment": "staggered (type II), with the lower conduction edge in V₂O₅ and the higher valence edge in TbPO₄"}, "standard_errors": {}, "definitions": {"valence_offset_eV": "The film's valence edge less the substrate's.", "conduction_offset_eV": "The film's conduction edge less the substrate's.", "work_of_separation_J_per_m2": "The energy to part the interface into two relaxed slabs, with the film still strained.", "shortest_distance_across_A": "The shortest distance between an atom of the substrate and one of the film.", "interface_dipole_eV": "How far joining raises the film's levels against the substrate's, from where a common vacuum level puts them."}, "search": ["the learned potential PET-MAD, with D3's dispersion, relaxed 32 placings, and has a work of separation of 0.69 J/m² for this one", "TbPO₄ ends, before relaxing and in one cell of its face, in O₂, Tb₂P₂O₄ at 1.2 Å, O₂ at 2.4 Å", "V₂O₅ ends, before relaxing and in one cell of its face, in O, VO at 1.5 Å, O₂ at 2.2 Å, V at 2.8 Å", "the potential has no spin, and was given Y in place of Tb"], "other_endings": [], "bonding": "shortest distance across 2.51 Å (O–Tb, the film's atom first); contacts within 1.17 times their covalent radii and 0.7 Å of both atoms' shortest: O–Tb 4.8 per nm² at 2.51 Å", "structure": {"cell_A": [[6.04, 0.0, 0.0], [0.0, 6.882, 0.0], [0.0, 0.0, 56.0]], "symbols": "O O Tb Tb P P O O O O O O O O Tb Tb P P O O O O O O O O Tb Tb P P O O O O O O O O Tb Tb P P O O O O O O O O Tb Tb P P O O O O O O O O Tb Tb P P O O O O O O O O V O O V O O V O O V O O O O V O O V O O V O O V O O O O V O O V O O V O O V O O O O V O O V O O V O O V O O O O V O O V O O V O O V O O O O V O O V O O V O O V O O", "substrate_atoms": 72, "positions_from_the_learned_potential_A": [[5.05, 3.44, 6.61], [5.52, 6.88, 6.61], [1.41, 6.88, 7.85], [3.12, 3.44, 7.85], [0.02, 3.44, 7.73], [4.51, 6.88, 7.74], [1.03, 2.25, 7.72], [3.5, 1.19, 7.72], [1.02, 4.63, 7.72], [3.5, 5.69, 7.72], [5.4, 6.88, 9.02], [5.16, 3.44, 9.02], [2.04, 6.88, 10.03], [2.49, 3.44, 10.03], [4.55, 3.44, 11.23], [6.02, 0.0, 11.23], [3.01, 6.88, 11.23], [1.52, 3.44, 11.23], [3.97, 5.68, 11.24], [0.56, 4.65, 11.24], [3.97, 1.21, 11.23], [0.56, 2.23, 11.24], [2.47, 3.44, 12.44], [2.06, 6.88, 12.44], [5.08, 3.44, 13.47], [5.49, 0.0, 13.47], [1.51, 0.0, 14.68], [3.02, 3.44, 14.68], [0.0, 3.44, 14.68], [4.53, 0.0, 14.68], [0.96, 2.24, 14.68], [3.57, 1.2, 14.68], [0.96, 4.65, 14.68], [3.57, 5.68, 14.68], [5.49, 0.0, 15.88], [5.08, 3.44, 15.88], [2.06, 0.0, 16.91], [2.47, 3.44, 16.91], [4.53, 3.44, 18.12], [0.0, 0.0, 18.12], [3.02, 0.0, 18.12], [1.51, 3.44, 18.12], [3.98, 5.68, 18.12], [0.55, 4.65, 18.12], [3.98, 1.2, 18.12], [0.55, 2.24, 18.12], [2.47, 3.44, 19.32], [2.06, 6.88, 19.32], [5.08, 3.44, 20.36], [5.49, 0.0, 20.36], [1.52, 0.0, 21.61], [3.01, 3.44, 21.61], [6.04, 3.44, 21.57], [4.53, 6.88, 21.57], [0.96, 2.24, 21.55], [3.57, 1.2, 21.55], [0.95, 4.65, 21.55], [3.57, 5.68, 21.55], [5.5, 6.88, 22.76], [5.07, 3.44, 22.77], [2.11, 6.88, 23.77], [2.42, 3.44, 23.78], [4.45, 3.44, 25.04], [0.07, 6.88, 25.02], [3.04, 6.88, 25.03], [1.49, 3.44, 25.04], [4.03, 5.69, 25.02], [0.5, 4.63, 25.03], [4.03, 1.2, 25.01], [0.5, 2.24, 25.02], [2.47, 3.43, 26.19], [2.06, 0.0, 26.18], [3.08, 5.22, 49.39], [0.78, 5.23, 47.97], [2.66, 5.22, 47.89], [2.64, 3.51, 47.25], [4.43, 5.23, 47.0], [5.97, 5.22, 46.51], [0.2, 3.5, 45.94], [1.93, 5.23, 45.54], [2.21, 3.51, 44.99], [3.75, 3.51, 44.47], [5.53, 5.21, 44.22], [5.52, 3.46, 43.59], [1.34, 3.52, 43.54], [3.0, 5.3, 42.04], [5.21, 3.43, 42.06], [0.83, 5.22, 40.57], [2.68, 5.25, 40.5], [2.68, 3.49, 39.85], [4.48, 5.14, 39.68], [5.99, 5.24, 39.11], [0.23, 3.52, 38.56], [1.99, 5.22, 38.19], [2.26, 3.49, 37.65], [3.78, 3.59, 37.07], [5.57, 5.24, 36.91], [5.57, 3.48, 36.25], [1.38, 3.52, 36.19], [3.03, 5.3, 34.69], [5.25, 3.43, 34.71], [0.84, 5.22, 33.23], [2.7, 5.26, 33.17], [2.68, 3.52, 32.53], [4.47, 5.22, 32.29], [6.01, 5.22, 31.78], [0.24, 3.5, 31.21], [2.0, 5.23, 30.82], [2.27, 3.51, 30.28], [3.81, 3.51, 29.76], [5.61, 5.22, 29.52], [5.58, 3.48, 28.9], [1.39, 3.51, 28.82], [5.16, 3.47, 27.38], [3.08, 1.78, 49.39], [0.78, 1.79, 47.97], [2.66, 1.78, 47.89], [2.64, 0.06, 47.25], [4.43, 1.79, 47.0], [5.97, 1.78, 46.51], [0.2, 0.06, 45.94], [1.93, 1.79, 45.54], [2.21, 0.07, 44.99], [3.75, 0.07, 44.47], [5.53, 1.77, 44.22], [5.52, 0.02, 43.59], [1.34, 0.08, 43.54], [3.0, 1.86, 42.04], [5.21, 6.87, 42.06], [0.83, 1.77, 40.57], [2.68, 1.8, 40.5], [2.68, 0.05, 39.85], [4.48, 1.7, 39.68], [5.99, 1.8, 39.11], [0.23, 0.07, 38.56], [1.99, 1.78, 38.19], [2.26, 0.05, 37.65], [3.78, 0.15, 37.07], [5.57, 1.8, 36.91], [5.57, 0.04, 36.25], [1.38, 0.08, 36.19], [3.03, 1.86, 34.69], [5.25, 6.87, 34.71], [0.84, 1.77, 33.23], [2.71, 1.82, 33.17], [2.69, 0.08, 32.5], [4.47, 1.79, 32.29], [6.01, 1.78, 31.78], [0.23, 0.06, 31.22], [2.0, 1.79, 30.82], [2.31, 0.07, 30.32], [3.83, 0.07, 29.74], [5.6, 1.78, 29.51], [5.63, 0.04, 28.9], [1.42, 0.08, 28.86], [5.32, 0.03, 27.35]], "relaxed_positions_A": [[5.05, 3.44, 6.61], [5.52, 6.88, 6.61], [1.41, 6.88, 7.85], [3.12, 3.44, 7.85], [0.02, 3.44, 7.73], [4.51, 6.88, 7.74], [1.03, 2.25, 7.72], [3.5, 1.19, 7.72], [1.02, 4.63, 7.72], [3.5, 5.69, 7.72], [5.4, 6.88, 9.02], [5.16, 3.44, 9.02], [2.04, 6.88, 10.03], [2.49, 3.44, 10.03], [4.55, 3.44, 11.23], [6.02, 0.0, 11.23], [3.01, 6.88, 11.23], [1.52, 3.44, 11.23], [3.97, 5.68, 11.24], [0.56, 4.65, 11.24], [3.97, 1.21, 11.23], [0.56, 2.23, 11.24], [2.47, 3.44, 12.44], [2.06, 6.88, 12.44], [5.08, 3.44, 13.47], [5.49, 0.0, 13.47], [1.51, 0.0, 14.68], [3.02, 3.44, 14.68], [0.0, 3.44, 14.68], [4.53, 0.0, 14.68], [0.96, 2.24, 14.68], [3.57, 1.2, 14.68], [0.96, 4.65, 14.68], [3.57, 5.68, 14.68], [5.49, 0.0, 15.88], [5.08, 3.44, 15.88], [2.06, 0.0, 16.91], [2.47, 3.44, 16.91], [4.53, 3.44, 18.12], [0.0, 0.0, 18.12], [3.02, 0.0, 18.12], [1.51, 3.44, 18.12], [3.98, 5.68, 18.12], [0.55, 4.65, 18.12], [3.98, 1.2, 18.12], [0.55, 2.24, 18.12], [2.47, 3.44, 19.32], [2.06, 6.88, 19.32], [5.08, 3.44, 20.36], [5.49, 0.0, 20.36], [1.52, 0.0, 21.56], [3.01, 3.44, 21.57], [6.03, 3.44, 21.57], [4.53, 6.88, 21.57], [0.95, 2.23, 21.57], [3.58, 1.21, 21.56], [0.95, 4.65, 21.57], [3.58, 5.68, 21.56], [5.5, 6.88, 22.77], [5.07, 3.44, 22.77], [2.11, 6.88, 23.78], [2.4, 3.44, 23.8], [4.45, 3.44, 24.99], [0.06, 6.89, 24.98], [3.03, 6.88, 25.04], [1.49, 3.44, 25.06], [4.02, 5.69, 25.04], [0.5, 4.64, 25.06], [4.01, 1.2, 25.03], [0.5, 2.25, 25.06], [2.47, 3.44, 26.22], [2.05, 0.0, 26.2], [3.1, 5.21, 49.37], [0.8, 5.21, 47.96], [2.69, 5.21, 47.87], [2.66, 3.49, 47.23], [4.45, 5.21, 46.99], [6.0, 5.21, 46.49], [0.22, 3.49, 45.93], [1.96, 5.22, 45.53], [2.24, 3.5, 44.97], [3.77, 3.5, 44.46], [5.56, 5.2, 44.2], [5.54, 3.45, 43.58], [1.37, 3.5, 43.52], [3.02, 5.28, 42.03], [5.23, 3.41, 42.05], [0.85, 5.2, 40.55], [2.7, 5.23, 40.48], [2.71, 3.48, 39.83], [4.5, 5.12, 39.66], [6.01, 5.23, 39.09], [0.25, 3.5, 38.54], [2.01, 5.2, 38.18], [2.29, 3.48, 37.63], [3.8, 3.58, 37.05], [5.59, 5.22, 36.89], [5.59, 3.47, 36.24], [1.4, 3.5, 36.17], [3.06, 5.28, 34.67], [5.27, 3.41, 34.7], [0.84, 5.22, 33.22], [2.7, 5.25, 33.15], [2.69, 3.51, 32.52], [4.47, 5.22, 32.29], [6.01, 5.22, 31.76], [0.26, 3.5, 31.22], [2.0, 5.22, 30.84], [2.29, 3.51, 30.29], [3.83, 3.5, 29.77], [5.62, 5.22, 29.55], [5.6, 3.49, 28.91], [1.41, 3.51, 28.84], [5.17, 3.48, 27.39], [3.1, 1.77, 49.37], [0.8, 1.77, 47.96], [2.69, 1.77, 47.87], [2.66, 0.05, 47.23], [4.45, 1.77, 46.99], [6.0, 1.77, 46.49], [0.22, 0.05, 45.93], [1.96, 1.77, 45.53], [2.24, 0.06, 44.97], [3.77, 0.06, 44.46], [5.56, 1.76, 44.2], [5.54, 0.01, 43.58], [1.37, 0.06, 43.52], [3.02, 1.84, 42.03], [5.23, 6.85, 42.05], [0.85, 1.76, 40.55], [2.7, 1.79, 40.48], [2.71, 0.04, 39.83], [4.5, 1.68, 39.66], [6.01, 1.79, 39.09], [0.25, 0.06, 38.54], [2.01, 1.76, 38.18], [2.29, 0.04, 37.63], [3.8, 0.14, 37.05], [5.59, 1.78, 36.89], [5.59, 0.03, 36.24], [1.4, 0.06, 36.17], [3.06, 1.84, 34.67], [5.27, 6.85, 34.7], [0.84, 1.77, 33.22], [2.71, 1.81, 33.15], [2.7, 0.07, 32.5], [4.47, 1.78, 32.29], [6.01, 1.78, 31.76], [0.26, 0.06, 31.22], [2.0, 1.79, 30.84], [2.33, 0.07, 30.32], [3.85, 0.06, 29.76], [5.62, 1.78, 29.54], [5.64, 0.05, 28.91], [1.44, 0.06, 28.87], [5.32, 0.04, 27.37]], "largest_force_eV_per_A": 0.02}, "notes_on_the_results": {"warnings": ["The slab of TbPO₄ carries a field, by which its levels are put 0.16 eV higher at the interface than in its middle. The values are less sure for that."]}, "run_times": ["structure search with the learned potential PET-MAD and D3 (156 atoms): 355 s on 16 vCPUs (AMD EPYC).", "r²SCAN+rVV10 potentials and edges of a bulk crystal in our DFT code, 2 runs (12 to 14 atoms): 5 to 6 s each on 16 vCPUs (AMD EPYC).", "HSE06 band edges of a bulk crystal in our DFT code (12 atoms): 36 s on 16 vCPUs (AMD EPYC).", "HSE06 band edges of a bulk crystal in our DFT code (14 atoms): 11 s on 16 vCPUs (AMD EPYC).", "r²SCAN+rVV10 relaxation of a slab in our DFT code, 3 runs (72 to 156 atoms): 61 to 340 s each on 16 vCPUs (AMD EPYC, Intel Xeon).", "r²SCAN+rVV10 single point of a slab in our DFT code, 3 runs (72 to 156 atoms): 44 to 263 s each on 16 vCPUs (AMD EPYC, Intel Xeon)."]}